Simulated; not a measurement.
{"series": "Adsorption of the dimethylaminosilanes on amorphous HfO₂ with 6.7 OH per nm², beyond DFT", "what_changes": "the number of amino groups", "about": "These values are gathered from the members' own records, and the series may have further members that aren't given here. A pair of members is compared in the methods that have both. The methods disagree on it if two put it in opposite orders, each by more than any stated margin, and it's otherwise too close to tell if one is within that margin. Signs are counted likewise. A percentage is null where the mean size is within the margin. Agreement between methods doesn't show that they're right.", "quantities": [{"quantity": "adsorption energy, in eV", "methods_and_checks": ["Plane-wave PAW DFT, with one adsorbate in a periodic slab's cell. A learned potential proposed the poses, r²SCAN+rVV10 relaxed the best, and the other functionals took its lowest structure, which they relaxed again on metals and left as it was elsewhere, so another form may be lower in them. Each value is for the lowest structure found in which the adsorbate stays whole, counted from the clean slab and the free adsorbate, and is negative for binding. A member that reacted in every start, or in effect in its lowest structure, is missing. Reactions weren't searched for and no barrier was calculated, so a member with no remark on a lower product may be only metastable too. Members can also differ in their cell, as each one's coverage shows, and unlike surfaces in their slab's thickness and in how fully they're ended. The methods beyond DFT are single points on r²SCAN+rVV10's structures. The RPA takes the whole slab and PBEsol's orbitals, and rSE adds renormalised single excitations. A CCSD(T)-corrected value is RPA+rSE's on the slab, or failing that r²SCAN+rVV10's, plus CCSD(T)'s difference from it on a capped cluster."], "members": [{"member": "SiH4", "note": "0.8 per nm²; H partly bonded to the surface's Hf at 2.63 Å, reaching below the outermost atoms; in r²SCAN+rVV10 its class is unchecked against measurements; in RPA+rSE its class is unchecked against measurements", "RPA+rSE": -0.41, "RPA": -0.26, "r²SCAN+rVV10": -0.4, "rev-vdW-DF2": -0.33, "RPBE-D3": -0.39, "HSE06-D3": -0.51, "ωB97M-V": -0.45}, {"member": "SiH3(NMe2)", "note": "0.8 per nm²; N bonded to the surface's Hf at 2.60 Å, reaching below the outermost atoms; in r²SCAN+rVV10 its class is unchecked against measurements; in RPA+rSE its class is unchecked against measurements", "RPA+rSE": -1.12, "RPA": -0.83, "r²SCAN+rVV10": -1.05, "rev-vdW-DF2": -0.84, "RPBE-D3": -0.91, "HSE06-D3": -1.13, "ωB97M-V": -1.17}], "agreement": {"margin": 0.05, "all methods": {"on_each_member's_sign": {"agree": 2, "disagree": 0}, "on_each_pair's_order": {"agree": 1, "disagree": 0}}, "RPA against RPA+rSE": {"on_each_member's_sign": {"agree": 2, "disagree": 0}, "on_each_pair's_order": {"agree": 1, "disagree": 0}, "mean_difference": 0.22, "mean_absolute_difference_as_percent_of_the_mean_size": 28.8, "mean_absolute_difference_in_changes_between_members_as_percent_of_their_mean_size": 19.7}, "r²SCAN+rVV10 against RPA+rSE": {"on_each_member's_sign": {"agree": 2, "disagree": 0}, "on_each_pair's_order": {"agree": 1, "disagree": 0}, "mean_difference": 0.04, "mean_absolute_difference_as_percent_of_the_mean_size": 5.2, "mean_absolute_difference_in_changes_between_members_as_percent_of_their_mean_size": 8.5}, "rev-vdW-DF2 against RPA+rSE": {"on_each_member's_sign": {"agree": 2, "disagree": 0}, "on_each_pair's_order": {"agree": 1, "disagree": 0}, "mean_difference": 0.18, "mean_absolute_difference_as_percent_of_the_mean_size": 23.5, "mean_absolute_difference_in_changes_between_members_as_percent_of_their_mean_size": 28.2}, "RPBE-D3 against RPA+rSE": {"on_each_member's_sign": {"agree": 2, "disagree": 0}, "on_each_pair's_order": {"agree": 1, "disagree": 0}, "mean_difference": 0.115, "mean_absolute_difference_as_percent_of_the_mean_size": 15.0, "mean_absolute_difference_in_changes_between_members_as_percent_of_their_mean_size": 26.8}, "HSE06-D3 against RPA+rSE": {"on_each_member's_sign": {"agree": 2, "disagree": 0}, "on_each_pair's_order": {"agree": 1, "disagree": 0}, "mean_difference": -0.055, "mean_absolute_difference_as_percent_of_the_mean_size": 7.2, "mean_absolute_difference_in_changes_between_members_as_percent_of_their_mean_size": 12.7}, "ωB97M-V against RPA+rSE": {"on_each_member's_sign": {"agree": 2, "disagree": 0}, "on_each_pair's_order": {"agree": 1, "disagree": 0}, "mean_difference": -0.045, "mean_absolute_difference_as_percent_of_the_mean_size": 5.9, "mean_absolute_difference_in_changes_between_members_as_percent_of_their_mean_size": 1.4}}}]}